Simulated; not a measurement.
{"series": "Reactions of SnH3(CH3) in the gas: exchange at Sn–CH3", "what_changes": "the other molecule", "about": "These values are gathered from the members' own records, and the series may have further members that aren't given here. A pair of members is compared in the methods that have both. The methods disagree on it if two put it in opposite orders, each by more than any stated margin, and it's otherwise too close to tell if one is within that margin. Signs are counted likewise. A percentage is null where the mean size is within the margin. Agreement between methods doesn't show that they're right.", "quantities": [{"quantity": "the reaction's enthalpy at 298 K, in kJ/mol", "methods_and_checks": ["Single points in def2-TZVPD in PySCF, on ωB97X-D3(BJ) structures (or in a few cases ωB97X-V's) that the learned potential OrbMol-v2 proposed, with harmonic thermal terms. Each is one reaction of free molecules in the gas, which was listed by rule, and the pair may react faster in another way. Against measurements on small molecules, ωB97M-V missed three of our five marks. Its reaction enthalpies are off by 7 kJ/mol on average (8%) in 27 cases with no transition metal, which passed, and by 20 (24%) in 14 with one, which missed. Its 16 rates of abstraction are off threefold on average, which passed. Its 12 other rates are off twentyfold, and their changes between like cases by 106%, which missed. The worst are its only two of transition metals: Ti(NMe2)4 with NH3 is ten million times too slow, for no known reason, and Fe(CO)4 with H2, which changes spin, 20,000 times too fast. Its 20 activation energies are off by 7 kJ/mol (42%), which missed. In that order CCSD(T), which lacks that Ti case, is off by 6%, 16%, elevenfold, eightfold and 21%. Four more cases have no calculated rate. Nearly all the rates are of silanes and germanes, and none is of Mo, W, Ru, Rh or Ir, nor of an exchange between centres, a silylation, an addition to an oxo or a transfer of O."], "members": [{"member": "SnH3(CH3) + AlH3 → SnH4 + AlH2(CH3)", "ωB97M-V": -23.4, "PW6B95-D3(BJ)": -22.8, "PBE0-D3(BJ)": -23.5, "r²SCAN-D4": -25.8}, {"member": "SnH3(CH3) + BH3 → SnH4 + BH2CH3", "ωB97M-V": -35.1, "PW6B95-D3(BJ)": -35.6, "PBE0-D3(BJ)": -37.6, "r²SCAN-D4": -38.4}, {"member": "SnH3(CH3) + H2 → SnH4 + CH4", "ωB97M-V": -36.4, "PW6B95-D3(BJ)": -37.1, "PBE0-D3(BJ)": -36.8, "r²SCAN-D4": -35.1}, {"member": "SnH3(CH3) + SiH4 → SnH4 + SiH3CH3", "ωB97M-V": -19.7, "PW6B95-D3(BJ)": -18.5, "PBE0-D3(BJ)": -20.0, "r²SCAN-D4": -20.3}], "agreement": {"margin": 4.0, "all methods": {"on_each_member's_sign": {"agree": 4, "disagree": 0}, "on_each_pair's_order": {"agree": 4, "disagree": 0, "too_close_to_tell": 2}}, "PW6B95-D3(BJ) against ωB97M-V": {"on_each_member's_sign": {"agree": 4, "disagree": 0}, "on_each_pair's_order": {"agree": 4, "disagree": 0, "too_close_to_tell": 2}, "mean_difference": 0.15, "mean_absolute_difference_as_percent_of_the_mean_size": 2.6, "mean_absolute_difference_in_changes_between_members_as_percent_of_their_mean_size": 11.0}, "PBE0-D3(BJ) against ωB97M-V": {"on_each_member's_sign": {"agree": 4, "disagree": 0}, "on_each_pair's_order": {"agree": 4, "disagree": 0, "too_close_to_tell": 2}, "mean_difference": -0.825, "mean_absolute_difference_as_percent_of_the_mean_size": 2.9, "mean_absolute_difference_in_changes_between_members_as_percent_of_their_mean_size": 11.8}, "r²SCAN-D4 against ωB97M-V": {"on_each_member's_sign": {"agree": 4, "disagree": 0}, "on_each_pair's_order": {"agree": 4, "disagree": 0, "too_close_to_tell": 2}, "mean_difference": -1.25, "mean_absolute_difference_as_percent_of_the_mean_size": 6.6, "mean_absolute_difference_in_changes_between_members_as_percent_of_their_mean_size": 25.2}}}, {"quantity": "the enthalpy of the fastest path's highest saddle over the free reactants at 298 K, in kJ/mol", "methods_and_checks": ["Single points in def2-TZVPD in PySCF, on ωB97X-D3(BJ) structures (or in a few cases ωB97X-V's) that the learned potential OrbMol-v2 proposed, with harmonic thermal terms. Each is one reaction of free molecules in the gas, which was listed by rule, and the pair may react faster in another way. Against measurements on small molecules, ωB97M-V missed three of our five marks. Its reaction enthalpies are off by 7 kJ/mol on average (8%) in 27 cases with no transition metal, which passed, and by 20 (24%) in 14 with one, which missed. Its 16 rates of abstraction are off threefold on average, which passed. Its 12 other rates are off twentyfold, and their changes between like cases by 106%, which missed. The worst are its only two of transition metals: Ti(NMe2)4 with NH3 is ten million times too slow, for no known reason, and Fe(CO)4 with H2, which changes spin, 20,000 times too fast. Its 20 activation energies are off by 7 kJ/mol (42%), which missed. In that order CCSD(T), which lacks that Ti case, is off by 6%, 16%, elevenfold, eightfold and 21%. Four more cases have no calculated rate. Nearly all the rates are of silanes and germanes, and none is of Mo, W, Ru, Rh or Ir, nor of an exchange between centres, a silylation, an addition to an oxo or a transfer of O."], "members": [{"member": "SnH3(CH3) + AlH3 → SnH4 + AlH2(CH3)", "ωB97M-V": 43.8, "PW6B95-D3(BJ)": 32.5, "PBE0-D3(BJ)": 29.3, "r²SCAN-D4": 25.0}, {"member": "SnH3(CH3) + BH3 → SnH4 + BH2CH3", "ωB97M-V": 35.7, "PW6B95-D3(BJ)": 28.5, "PBE0-D3(BJ)": 22.4, "r²SCAN-D4": 24.3}, {"member": "SnH3(CH3) + H2 → SnH4 + CH4", "ωB97M-V": 289.7, "PW6B95-D3(BJ)": 284.0, "PBE0-D3(BJ)": 270.8, "r²SCAN-D4": 269.4}, {"member": "SnH3(CH3) + SiH4 → SnH4 + SiH3CH3", "ωB97M-V": 270.1, "PW6B95-D3(BJ)": 259.5, "PBE0-D3(BJ)": 254.7, "r²SCAN-D4": 256.4}], "agreement": {"margin": 4.0, "all methods": {"on_each_member's_sign": {"agree": 4, "disagree": 0}, "on_each_pair's_order": {"agree": 5, "disagree": 0, "too_close_to_tell": 1}}, "PW6B95-D3(BJ) against ωB97M-V": {"on_each_member's_sign": {"agree": 4, "disagree": 0}, "on_each_pair's_order": {"agree": 5, "disagree": 0, "too_close_to_tell": 1}, "mean_difference": -8.7, "mean_absolute_difference_as_percent_of_the_mean_size": 5.4, "mean_absolute_difference_in_changes_between_members_as_percent_of_their_mean_size": 2.0}, "PBE0-D3(BJ) against ωB97M-V": {"on_each_member's_sign": {"agree": 4, "disagree": 0}, "on_each_pair's_order": {"agree": 6, "disagree": 0}, "mean_difference": -15.5, "mean_absolute_difference_as_percent_of_the_mean_size": 9.7, "mean_absolute_difference_in_changes_between_members_as_percent_of_their_mean_size": 1.8}, "r²SCAN-D4 against ωB97M-V": {"on_each_member's_sign": {"agree": 4, "disagree": 0}, "on_each_pair's_order": {"agree": 5, "disagree": 0, "too_close_to_tell": 1}, "mean_difference": -16.1, "mean_absolute_difference_as_percent_of_the_mean_size": 10.0, "mean_absolute_difference_in_changes_between_members_as_percent_of_their_mean_size": 3.2}}}]}